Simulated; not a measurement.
{"film": "amorphous In–Ge oxide (In:Ge = 5:1)", "defect": "an oxygen vacancy", "series": "Oxygen vacancies in amorphous In–Ge oxide (In:Ge = 5:1), from site to site", "method": "Plane-wave PAW DFT in our DFT code, at the one k-point (¼, ¼, ¼) and at the film's own fixed lattice. r²SCAN found the structures, with the middle of a smooth cutoff at 330 eV in the searches and then at 540 eV. HSE06, DD-PBE0 and HISS are single points at those structures, at 510 eV. DD-PBE0 has 1/ε∞ = 0.26 of exact exchange, by the film's calculated ε∞, and HISS is a double range-separated hybrid. An even number of electrons was relaxed without spin, and then tested for a lower magnetic state in r²SCAN, but in the hybrids only at saddles with a narrow gap. \"HSE06, relaxed\" is no single point, but has each structure converged again in HSE06. At each charge DFT relaxed starting structures about the site, and for a full shell that stayed there a learned potential proposed more. The lowest form at the site was taken, which needn't be the lowest in the cell. Where hops were searched, it then settled, step by step, into any lower minimum that it reaches with its electrons kept, either over less than 0.2 eV or, if that minimum is no hop away, by a way no higher than its lowest hop. Values are for the settled form unless they say otherwise. A vacancy lies at that O site of the perfect film which is left over when all O are matched to those by the least movement, so it can move while trapped electrons stay on some of the same metals. An ionised one often settles at another site, and its main level then includes that move. Annealing, which wasn't done, would let an ionised one find lower sites and the glass close up further about it, and so raise its levels. Where no other start held two electrons, some moved metals or an O by 1 to 3 Å to make room for them, and how fast such a form arises is unknown. A hop moves an O or H by over 1.5 Å to another site, or changes what an H is bonded to. It keeps any trapped electrons at every minimum and saddle on its way, and in r²SCAN has a barrier back of at least 0.15 eV. Its barrier is r²SCAN's highest saddle over the start, with no zero-point energy or correction for images. Where it has several, those within 0.1 eV of that one were tested too, and some lower ones, as where its prefactor is large. Its rate adds the waiting time over any of them that lengthens the wait by a quarter or more in some method. An untested one may still be the slowest. A rate is along that one way, and counts no time in any minimum but the start. A hop's end may fall further. A single hop may be undone, so these aren't the activation energies of diffusion. Climbing-image nudged elastic bands (NEBs) ran towards the likeliest neighbouring minima. A saddle was sought at each hump, and any that converged was relaxed down both sides, until saddles, or NEBs with no hump, joined the two ends, or a few rounds had run. The lowest hops found are given, with each sort of end in turn. Rates are from harmonic transition-state theory with quantum modes and no thermal expansion, times Skodje and Truhlar's tunnelling factor for a parabolic barrier. A prefactor is one saddle's rate divided by exp(−barrier/kT), so it includes the zero-point energy, which the barrier leaves out. Every method's rate has r²SCAN's prefactor, in which any other mode within 15 cm⁻¹ of zero counts as 15. The modes are the whole cell's, at the lower cutoff. Structures and charges are r²SCAN's. A metal counts as bonded to O and to H within 2.65 and 2.45 Å for In and 2.35 and 2.1 Å for Ge. A bond to O is broken or made if it passes that by 0.15 Å on both sides. Coordinates are in Å from the O, the vacant site, the H or the middle of two H.", "film's_making": "The film is modelled by 6 cubic and periodic cells of 155 atoms, with no surface and no hydrogen of their own. They're fully oxidised (In at +3, Ge at +4), so no cation dopes them, and they have no carriers. A learned potential cooled each from a melt, at 30 K/ps from 1,900 to 700 K, at no pressure. Its cations began mixed at random, and cells so small can't show whether they would separate. 1 more of this film's cells was dropped for beginning to crystallise. r²SCAN relaxed the cells to zero pressure, though a cube keeps a shear stress, mostly of 1 to 2 GPa, and aged them: it put a vacancy (neutral, and +2) or a proton at each O, or a hydride beside each metal atom, relaxed, undid that and relaxed again, and kept forms that were over 0.04 eV lower with no O–O or metal–metal bond. A wider search can still find lower ones. A sputtered or ALD film isn't made so, and its structure may differ.", "known_errors": "A random sample of defects was repeated, across some tens of amorphous oxides of In or Sn with various other cations. At the same structures, 55 r²SCAN barriers differed in VASP by 0.04 eV (root mean square; 5% of their mean). Against the RPA at the same structures, 227 barriers differed by 14% of their mean in r²SCAN, 8% in HSE06, 7% in DD-PBE0 and 18% in HISS (root mean squares). On average r²SCAN's were 7% lower, and HISS's 7% higher. The following tests are of the same methods in amorphous In–Ga–Zn oxides, and not in this film. At 34 sites r²SCAN's search was repeated with twice the effort and another seed. Of their 50 lowest barriers, 37 stayed within 0.05 eV. The rest moved by a median of 24%, and three several-fold, mostly as the defect began in another form. At the full cutoff and with opposite finite differences, 12 hops' r²SCAN prefactors moved by 0.08 of a decade (root mean square; 20%), but the harmonic approximation itself wasn't tested. Converged again in cells eight times as large, in r²SCAN at the lower cutoff, 61 barriers moved by 0.10 eV (root mean square; 12% of their mean), and most where the defect rearranges the film widely. Nine more had saddles whose filled level lay over r²SCAN's conduction edge or within 0.3 eV of it, and at least four of those ionised. Even with their electrons kept at the defect, the nine fell by 25% on average (17% in HSE06 at those structures), and two by over 75%. ", "lab_check": "Nothing that this method gives for defects in this film has been checked against measurements. Against six measured amorphous oxides with Sn or Mg, HSE06's gaps were on average 31% too narrow, and HISS's and DD-PBE0's 12 and 15% off (root mean squares). What follows is of the same method in oxides of In, Ga and Zn alone. We found no measured barrier or rate that is known to be this defect's, so these values are unchecked. Models of films' anneals and transistors' drift that were built on like calculations have missed their tests against measurements.", "cell": {"atoms": "In50 Ge10 O95", "side_Å": 12.72, "film's_density_g/cm³": 6.45}, "site": "cell 2, site 77 (In3), an O that was chosen at random, apart from its cell's others", "charges": [{"charge": "+2", "start": {"vacant_O_site_in_the_perfect_film,_which_isn't_the_chosen_one": {"its_metals_(and_how_many_O_each_has)": "In at 2.08 Å (6 O), In at 2.10 Å (6 O), In at 2.20 Å (5 O)", "Bader_charge_e": -1.25, "electron's_potential_energy_over_the_mean_at_O_eV": 0.57}}, "search": "19 relaxations at neighbouring places, 25 NEBs and 25 saddles", "hops": [{"hop": "the vacancy moves", "saddles_on_the_way": 4, "at_the_highest": "a rearrangement on the way", "film's_change": {"furthest_move": "O by 2.43 Å", "move_over_0.5_Å": "6 O and 3 In", "bonds_broken": "11 In–O", "bonds_made": "8 In–O"}, "saddle": {"its_unstable_mode_moves_most": "O", "moving_O's_metals": "In at 2.08 Å (5 O), In at 2.15 Å (5 O), In at 2.42 Å (6 O)", "atoms_within_3.5_Å_of_the_moving_O_xyz": "O 0.00 0.00 0.00; In -1.15 1.10 1.34; In -0.39 -1.01 -1.85; In 0.30 -2.05 1.26; In 1.14 1.66 -1.81; O 0.79 -2.45 -0.94; O -0.66 -0.51 2.64; O -0.84 1.05 -2.43; O 2.45 -0.04 -1.86; O -3.07 -0.31 -0.36; O 2.36 -1.63 1.35; O 2.34 1.77 1.50; In 2.91 -1.76 -0.76", "imaginary_wavenumber_cm⁻¹": 145}, "end": {"metals_about_the_emptied_site": "In3"}, "end_over_the_start_eV": {"r²SCAN": 0.25, "HSE06": 0.28, "DD-PBE0": 0.29, "HISS": 0.37, "HSE06, relaxed": 0.28}, "barrier_eV": {"r²SCAN": 0.58, "HSE06": 0.75, "DD-PBE0": 0.77, "HISS": 1.01, "HSE06, relaxed": 0.73}, "barrier's_range_across_methods": {"eV": 0.43, "percent_of_their_mean": 56}, "zero-point_change_eV": -0.08, "other_saddles_that_slow_it": [{"over_r²SCAN's_highest_eV": {"r²SCAN": -0.09, "HSE06": -0.38, "DD-PBE0": -0.41, "HISS": -0.78}, "imaginary_wavenumber_cm⁻¹": 157, "zero-point_change_eV": 0.01, "prefactor_THz": {"100 °C": 42.0, "250 °C": 51.0, "400 °C": 55.0}}, {"over_r²SCAN's_highest_eV": {"r²SCAN": -0.14, "HSE06": -0.36, "DD-PBE0": -0.39, "HISS": -0.7}, "imaginary_wavenumber_cm⁻¹": 77, "zero-point_change_eV": 0.01, "prefactor_THz": {"100 °C": 20.0, "250 °C": 22.0, "400 °C": 23.0}}], "rates": {"100 °C": {"prefactor_THz": 800.0, "log10_of_the_rate_per_second": {"r²SCAN": 6.6, "HSE06": 4.8, "DD-PBE0": 4.6, "HISS": 1.3, "HSE06, relaxed": 5.0}, "range_in_decades": 5.3}, "250 °C": {"prefactor_THz": 620.0, "log10_of_the_rate_per_second": {"r²SCAN": 8.6, "HSE06": 7.6, "DD-PBE0": 7.4, "HISS": 5.1, "HSE06, relaxed": 7.7}, "range_in_decades": 3.5}, "400 °C": {"prefactor_THz": 560.0, "log10_of_the_rate_per_second": {"r²SCAN": 9.6, "HSE06": 9.1, "DD-PBE0": 9.0, "HISS": 7.2, "HSE06, relaxed": 9.2}, "range_in_decades": 2.5}}, "notes": ["Its rates count the other saddles given too, while the barrier and the prefactor beside them are those of r²SCAN's highest alone. A height over it is from single points at both saddles, as the search left them, with spin tested only at a narrow gap. Relaxed HSE06 takes HSE06's."]}, {"hop": "the vacancy moves", "saddles_on_the_way": 6, "at_the_highest": "a rearrangement on the way", "film's_change": {"furthest_move": "O by 2.45 Å", "move_over_0.5_Å": "14 O, 1 Ge and 6 In", "bonds_broken": "13 In–O and 1 Ge–O", "bonds_made": "10 In–O and 1 Ge–O"}, "saddle": {"its_unstable_mode_moves_most": "O", "moving_O's_metals": "In at 2.08 Å (6 O), In at 2.15 Å (5 O), Ge at 2.28 Å (5 O)", "atoms_within_3.5_Å_of_the_moving_O_xyz": "O 0.00 0.00 0.00; In 1.42 1.44 -0.47; In -1.02 -1.57 -1.04; Ge -1.83 0.23 1.34; O 0.41 -1.86 1.83; O -0.67 0.75 2.59; O -2.51 -1.17 0.38; O -1.64 -0.03 -2.31; O -2.29 1.67 0.41; In 1.92 -2.38 0.44; O 0.48 -2.93 -0.89; O 0.47 1.87 -2.50; O 2.10 1.59 1.75; In 1.06 -0.36 3.10; O 0.66 3.32 0.19; O 3.40 0.26 -0.71", "imaginary_wavenumber_cm⁻¹": 111}, "end": {"metals_about_the_emptied_site": "In3"}, "end_over_the_start_eV": {"r²SCAN": -0.73, "HSE06": -0.79, "DD-PBE0": -0.8, "HISS": -0.92, "HSE06, relaxed": -0.77}, "barrier_eV": {"r²SCAN": 1.18, "HSE06": 1.06, "DD-PBE0": 1.06, "HISS": 0.98, "HSE06, relaxed": 1.07}, "barrier's_range_across_methods": {"eV": 0.2, "percent_of_their_mean": 19}, "zero-point_change_eV": 0.0, "other_saddles_that_slow_it": [{"over_r²SCAN's_highest_eV": {"r²SCAN": -0.01, "HSE06": 0.06, "DD-PBE0": 0.07, "HISS": 0.15}, "imaginary_wavenumber_cm⁻¹": 22, "zero-point_change_eV": -0.02, "prefactor_THz": {"100 °C": 70.0, "250 °C": 71.0, "400 °C": 71.0}}, {"over_r²SCAN's_highest_eV": {"r²SCAN": -0.17, "HSE06": -0.06, "DD-PBE0": -0.06, "HISS": 0.02}, "imaginary_wavenumber_cm⁻¹": 52, "zero-point_change_eV": -0.03, "prefactor_THz": {"100 °C": 84.0, "250 °C": 82.0, "400 °C": 81.0}}], "rates": {"100 °C": {"prefactor_THz": 33.0, "log10_of_the_rate_per_second": {"r²SCAN": -2.5, "HSE06": -1.4, "DD-PBE0": -1.4, "HISS": -1.4, "HSE06, relaxed": -1.5}, "range_in_decades": 1.1}, "250 °C": {"prefactor_THz": 37.0, "log10_of_the_rate_per_second": {"r²SCAN": 2.1, "HSE06": 2.9, "DD-PBE0": 2.8, "HISS": 3.0, "HSE06, relaxed": 2.8}, "range_in_decades": 0.9}, "400 °C": {"prefactor_THz": 39.0, "log10_of_the_rate_per_second": {"r²SCAN": 4.6, "HSE06": 5.2, "DD-PBE0": 5.2, "HISS": 5.3, "HSE06, relaxed": 5.2}, "range_in_decades": 0.7}}, "notes": ["Its rates count the other saddles given too, while the barrier and the prefactor beside them are those of r²SCAN's highest alone. A height over it is from single points at both saddles, as the search left them, with spin tested only at a narrow gap. Relaxed HSE06 takes HSE06's."]}, {"hop": "the vacancy moves", "saddles_on_the_way": 3, "film's_change": {"furthest_move": "O by 1.63 Å", "move_over_0.5_Å": "6 O and 4 In", "bonds_broken": "9 In–O", "bonds_made": "6 In–O and 1 Ge–O"}, "saddle": {"its_unstable_mode_moves_most": "O", "moving_O's_metals": "In at 1.97 Å (4 O), In at 2.12 Å (5 O), In at 2.45 Å (6 O)", "atoms_within_3.5_Å_of_the_moving_O_xyz": "O 0.00 0.00 0.00; In -0.62 0.22 -1.86; In 0.02 -1.14 1.78; In 2.41 -0.23 -0.31; O 2.00 -0.43 1.75; In -1.71 1.80 1.16; O 1.83 1.27 -1.65; O -1.12 0.45 2.58; O -0.44 -2.92 0.72; O -0.33 3.16 0.56; O 2.17 -2.14 -1.27; O -2.39 -1.03 -2.06; O -1.35 2.25 -2.10; In 0.57 3.09 -1.40", "imaginary_wavenumber_cm⁻¹": 116}, "end": {"metals_about_the_emptied_site": "In4"}, "end_over_the_start_eV": {"r²SCAN": 0.94, "HSE06": 1.28, "DD-PBE0": 1.31, "HISS": 1.73, "HSE06, relaxed": 1.24}, "barrier_eV": {"r²SCAN": 1.19, "HSE06": 1.39, "DD-PBE0": 1.41, "HISS": 1.73, "HSE06, relaxed": 1.37}, "barrier's_range_across_methods": {"eV": 0.54, "percent_of_their_mean": 38}, "zero-point_change_eV": -0.1, "rates": {"100 °C": {"prefactor_THz": 6400.0, "log10_of_the_rate_per_second": {"r²SCAN": -0.3, "HSE06": -3.0, "DD-PBE0": -3.3, "HISS": -7.5, "HSE06, relaxed": -2.7}, "range_in_decades": 7.2}, "250 °C": {"prefactor_THz": 4700.0, "log10_of_the_rate_per_second": {"r²SCAN": 4.2, "HSE06": 2.3, "DD-PBE0": 2.1, "HISS": -1.0, "HSE06, relaxed": 2.5}, "range_in_decades": 5.2}, "400 °C": {"prefactor_THz": 4100.0, "log10_of_the_rate_per_second": {"r²SCAN": 6.7, "HSE06": 5.2, "DD-PBE0": 5.0, "HISS": 2.7, "HSE06, relaxed": 5.3}, "range_in_decades": 4.0}}, "notes": ["In HISS there is little or no barrier back, so the end wouldn't last.", "Its prefactor is unusually large, as the modes are much softer at the saddle. The harmonic rate may be too high, or another of its saddles may limit it."]}]}, {"charge": "0", "start": {"vacant_O_site_in_the_perfect_film": {"its_metals_(and_how_many_O_each_has)": "In at 2.07 Å (5 O), In at 2.17 Å (6 O), In at 2.17 Å (5 O)", "Bader_charge_e": -1.27, "electron's_potential_energy_over_the_mean_at_O_eV": 0.53}, "trapped_electrons": {"of_the_highest_filled_level": "In with 4 O has 17% (and gains 0.51 e), In with 4 O has 14% (and gains 0.50 e)", "closest_of_those_metals": "In–In at 3.02 Å, against 3.68 in the perfect film"}}, "search": "14 relaxations at neighbouring places, 11 NEBs and 11 saddles", "ionising": "It can give electrons to the conduction band. In r²SCAN the lowest such way found has its top 0.03 eV over the start. That is only an upper bound, and has no rate, since the band lies well over its true edge at this k-point.", "hops": "None with a converged saddle and its electrons trapped all the way was found within about 3.5 eV, which doesn't show that there is none.", "notes": ["The search went on past any minimum in which its electrons stayed on the same two metals, or in the same lone pair of a Sn, Sb or Ge, and counted that as its own site."]}], "note_on_the_runs": "A run of rough relaxations has up to four, with the time of all and the steps of the longest.", "run_times": ["rough r²SCAN relaxations of a search, in our DFT code, 11 runs (154 atoms): 229 to 1,929 s each on 4 vCPUs (AMD EPYC, Intel Xeon).", "rough r²SCAN bands, with their saddles and descents, in our DFT code, 36 runs (154 atoms): 315 to 4,405 s each on 4 vCPUs (AMD EPYC, Intel Xeon).", "r²SCAN saddle search and single point, in our DFT code, 4 runs (154 atoms): 173 to 743 s each on 8 vCPUs (AMD EPYC, Intel Xeon).", "single points in HSE06, DD-PBE0, HISS, with the search for lower states, in our DFT code, 6 runs (154 atoms): 36 to 58 s each on one H100.", "HSE06 saddle search and single point, in our DFT code, 3 runs (154 atoms): 29 to 37 s each on one H100.", "r²SCAN relaxation and single point, in our DFT code, 3 runs (154 atoms): 152 to 457 s each on 8 vCPUs (AMD EPYC, Intel Xeon).", "HSE06 relaxation and single point, in our DFT code, 3 runs (154 atoms): 19 to 24 s each on one H100.", "the whole cell's rough r²SCAN force constants, by finite differences, in our DFT code, 8 runs (154 atoms): 141 to 165 s each on one H100.", "single points in r²SCAN, HSE06, DD-PBE0, HISS, with the search for lower states, in our DFT code, 6 runs (154 atoms): 39 to 66 s each on one H100."]}